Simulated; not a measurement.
{"material": "amorphous Al₇₂Si₂₀La₈ oxide", "family": "silicate, aluminate and oxynitride glasses", "design": {"Al": 72, "Mg": 0, "Sr": 0, "La": 8, "Y": 0, "Sc": 0, "Ta": 0, "Ti": 0, "nitrogen": 0}, "nominal_atomic_percent": {"Al": 27.69, "Si": 7.69, "La": 3.08, "O": 61.54}, "method": "One small cell of this glass, which a learned potential quenched from the melt. r²SCAN in the DFT code relaxed the atoms without spin, in a cell whose volume the potential had set, and HSE06 was run on the result. A gap lies between a cell's highest filled and lowest empty levels at Γ, so tail and defect states count. The formation energy is from the elements' crystals and O₂ and N₂ molecules, with no correction. The quench is many orders of magnitude faster than any real melt's, and the glass has no hydrogen or pores, so a deposited film may be denser or lighter. This composition may crystallise or unmix when it is really melted.", "check_against_measurements": "None of these values has been checked against measurements.", "atoms_in_the_cell": {"Al": 21, "La": 3, "O": 48, "Si": 6}, "shows_crystalline_order": false, "formation_energy_ev_per_atom": -3.184, "r2scan_gap_ev": 4.527, "hse06_gap_ev": 5.666, "relaxation": {"converged": true, "steps": 6, "energy_change_ev": -0.05, "largest_force_left_ev_per_angstrom": 0.029}, "structure_from_the_learned_potential": {"cubic_cell_side_angstrom": 9.959, "positions_angstrom": {"Al": [[0.099, 4.989, 7.611], [9.902, 7.052, 0.167], [7.789, 5.101, 5.534], [8.642, 4.833, 2.571], [6.085, 2.529, 4.968], [3.96, 1.991, 2.544], [3.701, 3.108, 9.577], [0.678, 2.216, 6.03], [8.382, 1.882, 1.248], [1.274, 4.505, 0.644], [7.059, 6.494, 1.116], [5.972, 3.928, 1.972], [3.682, 1.646, 6.864], [5.662, 7.187, 6.334], [0.549, 6.177, 4.884], [8.207, 2.589, 7.963], [7.812, 7.259, 8.033], [6.457, 9.024, 0.744], [1.856, 9.215, 2.076], [7.569, 9.869, 6.105], [5.792, 6.812, 3.53]], "La": [[2.229, 8.088, 6.946], [9.949, 0.201, 9.283], [3.463, 4.63, 5.524]], "O": [[7.678, 3.296, 2.006], [7.588, 0.351, 0.992], [2.93, 7.946, 2.534], [6.223, 0.706, 5.182], [1.915, 5.837, 3.88], [9.707, 3.274, 7.196], [6.991, 8.347, 6.84], [6.928, 3.699, 8.248], [5.3, 8.24, 4.695], [6.192, 6.221, 7.883], [0.654, 8.482, 0.946], [7.257, 7.697, 9.732], [0.456, 5.472, 9.299], [2.304, 2.641, 6.471], [0.04, 1.531, 1.909], [6.269, 7.816, 2.082], [1.156, 9.79, 3.562], [9.493, 7.867, 8.543], [9.034, 5.454, 4.259], [8.873, 2.256, 9.561], [8.833, 6.189, 1.331], [2.395, 9.402, 8.806], [2.873, 0.527, 1.164], [8.581, 5.831, 7.01], [1.263, 5.581, 6.42], [7.456, 3.42, 5.447], [0.765, 0.388, 6.161], [5.286, 3.035, 3.452], [4.967, 9.378, 9.874], [0.254, 2.633, 4.402], [8.622, 9.617, 4.757], [4.302, 0.506, 3.427], [4.681, 2.88, 1.1], [3.957, 6.762, 6.486], [0.297, 4.046, 2.124], [6.128, 5.121, 0.363], [6.832, 5.449, 2.683], [3.879, 1.518, 8.682], [2.346, 5.729, 1.26], [4.809, 2.746, 6.127], [6.366, 6.077, 5.141], [2.419, 2.692, 2.952], [0.544, 7.893, 5.245], [3.855, 0.022, 6.094], [8.131, 0.94, 7.38], [2.026, 3.182, 9.859], [4.328, 5.84, 3.192], [4.361, 4.338, 8.515]], "Si": [[0.802, 2.596, 2.888], [5.892, 4.824, 8.696], [2.869, 6.36, 2.636], [4.843, 9.803, 4.765], [0.244, 9.473, 4.823], [3.576, 0.168, 9.674]]}}, "structure_relaxed_by_dft": {"cubic_cell_side_angstrom": 9.959, "positions_angstrom": {"Al": [[0.098, 4.978, 7.611], [9.884, 7.079, 0.166], [7.792, 5.096, 5.526], [8.641, 4.822, 2.561], [6.084, 2.534, 4.969], [3.963, 2.002, 2.548], [3.701, 3.109, 9.579], [0.68, 2.219, 6.03], [8.388, 1.861, 1.253], [1.286, 4.517, 0.646], [7.051, 6.488, 1.124], [5.977, 3.924, 1.969], [3.69, 1.648, 6.87], [5.663, 7.183, 6.328], [0.543, 6.188, 4.884], [8.199, 2.575, 7.985], [7.805, 7.262, 8.031], [6.467, 9.016, 0.743], [1.837, 9.235, 2.083], [7.558, 9.875, 6.099], [5.791, 6.815, 3.526]], "La": [[2.251, 8.031, 6.968], [0.025, 0.222, 9.237], [3.454, 4.599, 5.461]], "O": [[7.682, 3.284, 2.003], [7.593, 0.34, 0.981], [2.91, 7.964, 2.544], [6.217, 0.716, 5.183], [1.9, 5.841, 3.874], [9.703, 3.261, 7.208], [6.981, 8.348, 6.839], [6.928, 3.692, 8.254], [5.286, 8.243, 4.694], [6.193, 6.209, 7.871], [0.652, 8.504, 0.929], [7.254, 7.676, 9.735], [0.457, 5.487, 9.299], [2.307, 2.634, 6.476], [0.05, 1.532, 1.921], [6.257, 7.805, 2.078], [1.157, 9.799, 3.587], [9.478, 7.878, 8.537], [9.032, 5.456, 4.255], [8.894, 2.242, 9.568], [8.826, 6.186, 1.329], [2.428, 9.382, 8.786], [2.852, 0.526, 1.143], [8.585, 5.829, 7.005], [1.267, 5.568, 6.418], [7.46, 3.421, 5.417], [0.749, 0.397, 6.186], [5.273, 3.059, 3.464], [4.97, 9.384, 9.891], [0.269, 2.65, 4.403], [8.625, 9.612, 4.764], [4.304, 0.523, 3.432], [4.682, 2.879, 1.103], [3.963, 6.733, 6.467], [0.304, 4.052, 2.12], [6.132, 5.117, 0.363], [6.829, 5.445, 2.681], [3.873, 1.516, 8.692], [2.363, 5.728, 1.267], [4.81, 2.755, 6.131], [6.365, 6.074, 5.134], [2.421, 2.697, 2.948], [0.565, 7.9, 5.278], [3.853, 0.025, 6.089], [8.129, 0.932, 7.384], [2.023, 3.198, 9.84], [4.309, 5.856, 3.211], [4.362, 4.337, 8.528]], "Si": [[0.809, 2.606, 2.886], [5.893, 4.821, 8.699], [2.859, 6.381, 2.647], [4.839, 9.807, 4.76], [0.25, 9.472, 4.851], [3.578, 0.155, 9.673]]}}, "run_times": ["a learned potential's quench at 7 K/ps in LAMMPS, 4 melts to a run, 4 runs (398 to 400 atoms): 3,447 to 4,974 s each on 4 vCPUs (AMD EPYC).", "a learned potential's quench of 6 small cells in LAMMPS (78 atoms): 244 s on 4 vCPUs (AMD EPYC).", "r²SCAN relaxation, 6 runs (78 atoms): 23 to 62 s each on 16 vCPUs (AMD EPYC, Intel Xeon).", "r²SCAN single point, 6 runs (78 atoms): 6 to 15 s each on 16 vCPUs (AMD EPYC, Intel Xeon).", "HSE06 single point, 6 runs (78 atoms): 13 to 35 s each on 16 vCPUs (Intel Xeon)."]}